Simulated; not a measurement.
{"material": "Cmcm FeAl₆(100) on Pnma YF₃(010)", "family": "metals on semiconductors and insulators", "design": {"substrate": "YF3", "film": "FeAl6", "fit": 1}, "method": "One abrupt interface between two stoichiometric slabs in vacuum, at 0 K, with the film strained to the substrate. Indices are on the axes of each space group's standard setting. Each crystal was relaxed beforehand in r²SCAN+rVV10 in VASP. The learned potential PET-MAD ranked its faces and endings, and with D3 chose the arrangement, and but for magnetic metals and some other magnets set the film's thinning and inner displacements and each slab's far face, which DFT holds as they are. r²SCAN+rVV10 in our DFT code (PAW, 480 eV, dipole correction) relaxed up to 6 Å on each side of the interface, and the same atoms of each slab alone, for up to three pairs of endings. The values are those of the pair with the highest work of separation less the cost of its two cuts, which is the potential's less what the bare slabs gain in DFT. Band edges are those of the unstrained bulk crystals in HSE06, plus any spin–orbit shift from r²SCAN in VASP, lined up by the atoms' potentials in each slab's middle, and followed to the interface along any field there.", "check_against_measurements": {"summary": "The barriers were compared with published measurements on 249 pairs, whatever face was measured and with a pair's two barriers related by its measured gap, and were 0.45 eV off for electrons and 0.53 for holes (root mean square), with the largest misses on wide gaps. Their differences between two substrates under one metal beat predicting none, though for electrons only narrowly without the gaps of over 5 eV, but those between two metals on one substrate didn't: they were 0.44 eV off against 0.38, though 70% of those measured at 0.2 eV or more had the right sign. The works were compared with those of 62 pairs, mostly from liquid drops on ceramics or glass and then raised by 28% (the median by which the solid metals' calculated surface energies exceed their liquids' measured surface tensions), and were 0.76 J/m² too high on average, most of all on nitrides, SiC and diamond, and their differences were worse than predicting none (1.04 against 0.54 J/m²). The dipole is unchecked. Where two metals' barriers were calculated to differ by 0.65 eV or more, the measured difference was typically a third of that, so a ranking of metals is the calculation's, and may not hold in real contacts. The 25 electron barriers that were calculated at 0.6 eV or less, with 1.5 eV or more for holes, were 0.5 eV too low on average. About a fifth of the library was added after this comparison: most of its magnets, ordered alloys and semimetals, every crystal of over 24 atoms, and those with Pr, Nd or a noble gas. Eleven electron barriers with those metals, seven of them Cr's, were then 0.77 eV off, or 0.43 without Cr on BN, which was 2.2 eV too low. Three more were stopped unfinished.", "properties": {"electron barrier": {"bar": "missed, with an error in a change of substrate of 0.63 eV, against a bar of 0.40 and 1.31 for predicting no change", "least_change_taken_as_resolved": "0.65 eV"}, "hole barrier": {"bar": "missed, with an error in a change of substrate of 0.80 eV, against a bar of 0.40 and 1.71 for predicting no change", "least_change_taken_as_resolved": "0.8 eV"}}, "failed": {"a barrier's change between two metals on one substrate": "an error of 0.44 eV, against a bar of 0.40 and 0.38 for predicting no change", "work of separation": "an error in a change of 1.04 J/m², against a bar of 0.45 and 0.54 for predicting no change"}}, "known_limit": "Against measurements of liquid metals on crystals with a gap, this method's works of separation did worse than predicting no change. They are those of ideal, clean faces, and can be many times the measured ones, above all on diamond, SiC and nitrides.", "warnings": ["Nothing tests how far the two crystals would react in time, or whether this interface could be grown. Other faces, endings or oxygen contents can give very different values."], "substrate": {"formula": "YF3", "space_group": "Pnma", "lattice_lengths_A": [6.37, 6.835, 4.34], "face": "(010)", "cells_in_the_ending": 1, "outer_planes_before_relaxing": "F₂, Y₂F₂ at 1.3 Å, F₂ at 2.6 Å", "on_the_relaxed_bare_face": "each element's outermost atom lies at a depth of 0.0 Å for F and 1.3 Å for Y", "hse06_gap_eV": 10.31, "r2scan_rvv10_gap_without_spin_orbit_coupling_eV": 8.72, "spin_orbit_coupling_included": true, "bare_ionisation_energy_eV": 10.79, "bare_electron_affinity_eV": 0.48}, "film": {"formula": "FeAl6", "space_group": "Cmcm", "lattice_lengths_A": [7.368, 6.39, 8.665], "face": "(100)", "cells_in_the_ending": 1, "outer_planes_before_relaxing": "Al₄, Fe₂Al₄ at 1.3 Å, Al₄ at 2.7 Å", "on_the_relaxed_bare_face": "each element's outermost atom lies at a depth of 0.0 Å for Al and 1.3 Å for Fe", "note": "The lattice lengths are the unstrained crystal's, and the bare levels the strained film's.", "bare_work_function_eV": 3.98}, "fit": "1 cell of FeAl₆(100) on 2 of YF₃(010), with [010] along [100], in 55.3 Å² and 152 atoms; the film is strained by +0.2% and −0.3% in the plane and +0.2% along its normal", "values": {"electron_barrier_eV": 2.39, "hole_barrier_eV": 7.92, "work_of_separation_J_per_m2": 0.48, "shortest_distance_across_A": 1.91, "interface_dipole_eV": 1.1}, "standard_errors": {}, "definitions": {"electron_barrier_eV": "The substrate's conduction edge less the Fermi level.", "hole_barrier_eV": "The Fermi level less the substrate's valence edge.", "work_of_separation_J_per_m2": "The energy to part the interface into two relaxed slabs, with the film still strained.", "shortest_distance_across_A": "The shortest distance between an atom of the substrate and one of the film.", "interface_dipole_eV": "How far joining raises the film's levels against the substrate's, from where a common vacuum level puts them."}, "search": ["the learned potential PET-MAD, with D3's dispersion, relaxed 32 placings, and has a work of separation of 0.78 J/m² for this one", "YF₃ ends, before relaxing and in one cell of its face, in F₂, Y₂F₂ at 1.3 Å, F₂ at 2.6 Å", "FeAl₆ ends, before relaxing and in one cell of its face, in Al₄, Fe₂Al₄ at 1.3 Å, Al₄ at 2.7 Å"], "other_endings": [], "bonding": "shortest distance across 1.91 Å (Al–F, the film's atom first); contacts within 1.17 times their covalent radii and 0.7 Å of both atoms' shortest: Al–F 3.6 per nm² at 1.91–1.93 Å, Al–Y 1.8 per nm² at 3.32 Å", "structure": {"cell_A": [[0.0, 6.37, 0.0], [-8.679, 0.0, 0.0], [0.0, 0.0, 50.4]], "symbols": "F F Y Y F F F F F F Y Y F F F F F F Y Y F F F F F F Y Y F F F F F F Y Y F F F F F F Y Y F F F F F F Y Y F F F F F F Y Y F F F F F F Y Y F F F F F F Y Y F F F F F F Y Y F F F F F F Y Y F F F F Al Al Al Al Fe Fe Al Al Al Al Al Al Al Al Al Al Al Al Fe Fe Al Al Al Al Al Al Al Al Al Al Al Al Fe Fe Al Al Al Al Al Al Al Al Al Al Al Al Fe Fe Al Al Al Al Al Al Al Al", "substrate_atoms": 96, "positions_from_the_learned_potential_A": [[-1.57, 4.19, 7.68], [-0.6, 1.01, 7.68], [-0.34, 5.56, 8.95], [-1.83, 2.38, 8.95], [-3.89, 3.32, 8.9], [-2.61, 0.13, 8.9], [-0.55, 1.05, 10.26], [-1.62, 4.24, 10.27], [-3.82, 5.33, 11.1], [-2.69, 2.14, 11.1], [-4.07, 0.84, 12.39], [-2.45, 4.02, 12.39], [-0.37, 3.05, 12.4], [-1.8, 6.23, 12.4], [-2.68, 2.13, 13.68], [-3.83, 5.31, 13.68], [-1.66, 4.24, 14.54], [-0.51, 1.06, 14.54], [-0.27, 5.54, 15.82], [-1.9, 2.35, 15.82], [-3.97, 3.32, 15.82], [-2.54, 0.13, 15.82], [-0.51, 1.06, 17.1], [-1.66, 4.24, 17.1], [-3.83, 5.31, 17.96], [-2.68, 2.13, 17.96], [-4.07, 0.83, 19.24], [-2.44, 4.02, 19.24], [-0.37, 3.05, 19.24], [-1.8, 6.24, 19.24], [-2.68, 2.13, 20.51], [-3.83, 5.31, 20.51], [-1.66, 4.24, 21.38], [-0.51, 1.06, 21.38], [-0.26, 5.52, 22.62], [-1.91, 2.34, 22.61], [-3.98, 3.31, 22.69], [-2.52, 0.12, 22.69], [-0.49, 1.05, 23.95], [-1.64, 4.22, 23.98], [-3.81, 5.31, 24.83], [-2.65, 2.12, 24.84], [-4.09, 0.85, 26.01], [-2.43, 4.02, 26.09], [-0.3, 3.08, 26.25], [-1.79, 6.22, 26.17], [-2.66, 2.03, 27.34], [-3.99, 5.32, 27.33], [-5.91, 4.19, 7.68], [-4.94, 1.01, 7.68], [-4.68, 5.56, 8.95], [-6.17, 2.38, 8.95], [-8.23, 3.32, 8.9], [-6.95, 0.13, 8.9], [-4.89, 1.05, 10.26], [-5.96, 4.24, 10.27], [-8.16, 5.33, 11.1], [-7.03, 2.14, 11.1], [-8.41, 0.84, 12.39], [-6.79, 4.02, 12.39], [-4.71, 3.05, 12.4], [-6.14, 6.23, 12.4], [-7.02, 2.13, 13.68], [-8.17, 5.31, 13.68], [-6.0, 4.24, 14.54], [-4.85, 1.06, 14.54], [-4.61, 5.54, 15.82], [-6.24, 2.35, 15.82], [-8.31, 3.32, 15.82], [-6.88, 0.13, 15.82], [-4.85, 1.06, 17.1], [-6.0, 4.24, 17.1], [-8.17, 5.31, 17.96], [-7.02, 2.13, 17.96], [-8.41, 0.83, 19.24], [-6.78, 4.02, 19.24], [-4.71, 3.05, 19.24], [-6.14, 6.24, 19.24], [-7.02, 2.13, 20.51], [-8.17, 5.31, 20.51], [-6.0, 4.24, 21.38], [-4.85, 1.06, 21.38], [-4.6, 5.52, 22.61], [-6.25, 2.34, 22.61], [-8.31, 3.31, 22.69], [-6.87, 0.12, 22.7], [-4.84, 1.06, 23.93], [-6.0, 4.23, 23.97], [-8.18, 5.3, 24.86], [-7.0, 2.15, 24.85], [-8.41, 0.87, 26.02], [-6.76, 4.03, 26.07], [-4.69, 3.09, 26.15], [-6.15, 6.23, 26.1], [-6.83, 2.04, 27.42], [-8.15, 5.47, 27.4], [-6.42, 4.65, 42.66], [-2.06, 1.07, 42.67], [-4.25, 2.86, 42.72], [-8.58, 2.86, 42.72], [-2.07, 3.14, 41.39], [-6.41, 2.57, 41.38], [-3.34, 5.16, 41.73], [-5.14, 0.56, 41.72], [-7.68, 0.56, 41.72], [-0.79, 5.16, 41.73], [-4.24, 2.86, 40.17], [-8.58, 2.86, 40.17], [-2.07, 1.04, 40.06], [-6.41, 4.67, 40.06], [-6.41, 1.47, 39.17], [-2.07, 4.24, 39.18], [-4.24, 6.04, 39.12], [-8.58, 6.04, 39.12], [-2.07, 6.29, 37.79], [-6.41, 5.79, 37.79], [-3.38, 1.92, 37.79], [-5.1, 3.79, 37.78], [-7.71, 3.79, 37.79], [-0.76, 1.93, 37.79], [-4.24, 6.04, 36.48], [-8.58, 6.04, 36.48], [-2.07, 4.19, 36.44], [-6.41, 1.53, 36.44], [-6.41, 4.71, 35.44], [-2.07, 1.0, 35.44], [-4.24, 2.85, 35.4], [-8.58, 2.86, 35.4], [-2.04, 3.11, 34.12], [-6.39, 2.6, 34.16], [-3.45, 5.07, 34.1], [-5.14, 0.57, 34.14], [-7.77, 0.65, 34.09], [-0.8, 5.14, 34.16], [-4.14, 2.63, 32.8], [-8.48, 3.04, 32.79], [-1.84, 1.07, 32.68], [-6.12, 4.63, 32.71], [-6.43, 1.48, 31.81], [-2.15, 4.27, 31.9], [-4.11, 6.34, 31.69], [-8.46, 5.83, 31.77], [-1.92, 6.33, 30.44], [-6.22, 5.72, 30.5], [-3.06, 1.89, 29.26], [-4.81, 3.61, 30.42], [-7.42, 3.67, 30.25], [-0.61, 1.91, 30.3], [-4.07, 5.8, 29.17], [-8.31, 5.98, 29.23], [-1.68, 4.21, 29.4], [-6.02, 1.39, 29.18]], "relaxed_positions_A": [[-1.57, 4.19, 7.68], [-0.6, 1.01, 7.68], [-0.34, 5.56, 8.95], [-1.83, 2.38, 8.95], [-3.89, 3.32, 8.9], [-2.61, 0.13, 8.9], [-0.55, 1.05, 10.26], [-1.62, 4.24, 10.27], [-3.82, 5.33, 11.1], [-2.69, 2.14, 11.1], [-4.07, 0.84, 12.39], [-2.45, 4.02, 12.39], [-0.37, 3.05, 12.4], [-1.8, 6.23, 12.4], [-2.68, 2.13, 13.68], [-3.83, 5.31, 13.68], [-1.66, 4.24, 14.54], [-0.51, 1.06, 14.54], [-0.27, 5.54, 15.82], [-1.9, 2.35, 15.82], [-3.97, 3.32, 15.82], [-2.54, 0.13, 15.82], [-0.51, 1.06, 17.1], [-1.66, 4.24, 17.1], [-3.83, 5.31, 17.96], [-2.68, 2.13, 17.96], [-4.07, 0.83, 19.24], [-2.44, 4.02, 19.24], [-0.37, 3.05, 19.24], [-1.8, 6.24, 19.24], [-2.68, 2.13, 20.51], [-3.83, 5.31, 20.51], [-1.66, 4.24, 21.38], [-0.51, 1.06, 21.38], [-0.29, 5.53, 22.66], [-1.91, 2.37, 22.66], [-3.98, 3.33, 22.66], [-2.55, 0.14, 22.66], [-0.53, 1.06, 23.93], [-1.66, 4.24, 23.95], [-3.82, 5.33, 24.82], [-2.7, 2.13, 24.81], [-4.12, 0.85, 26.05], [-2.47, 3.99, 26.17], [-0.39, 3.11, 26.06], [-1.76, 6.17, 26.13], [-2.68, 1.95, 27.31], [-3.94, 5.36, 27.37], [-5.91, 4.19, 7.68], [-4.94, 1.01, 7.68], [-4.68, 5.56, 8.95], [-6.17, 2.38, 8.95], [-8.23, 3.32, 8.9], [-6.95, 0.13, 8.9], [-4.89, 1.05, 10.26], [-5.96, 4.24, 10.27], [-8.16, 5.33, 11.1], [-7.03, 2.14, 11.1], [-8.41, 0.84, 12.39], [-6.79, 4.02, 12.39], [-4.71, 3.05, 12.4], [-6.14, 6.23, 12.4], [-7.02, 2.13, 13.68], [-8.17, 5.31, 13.68], [-6.0, 4.24, 14.54], [-4.85, 1.06, 14.54], [-4.61, 5.54, 15.82], [-6.24, 2.35, 15.82], [-8.31, 3.32, 15.82], [-6.88, 0.13, 15.82], [-4.85, 1.06, 17.1], [-6.0, 4.24, 17.1], [-8.17, 5.31, 17.96], [-7.02, 2.13, 17.96], [-8.41, 0.83, 19.24], [-6.78, 4.02, 19.24], [-4.71, 3.05, 19.24], [-6.14, 6.24, 19.24], [-7.02, 2.13, 20.51], [-8.17, 5.31, 20.51], [-6.0, 4.24, 21.38], [-4.85, 1.06, 21.38], [-4.61, 5.54, 22.66], [-6.24, 2.36, 22.63], [-8.31, 3.33, 22.65], [-6.89, 0.14, 22.66], [-4.86, 1.08, 23.92], [-6.0, 4.25, 23.95], [-8.18, 5.33, 24.82], [-7.06, 2.16, 24.73], [-8.44, 0.89, 26.03], [-6.81, 4.02, 26.07], [-4.73, 3.1, 26.13], [-6.14, 6.23, 26.03], [-7.02, 2.15, 27.2], [-8.05, 5.53, 27.43], [-6.17, 4.51, 42.79], [-1.81, 0.93, 42.79], [-3.99, 2.72, 42.84], [-8.33, 2.71, 42.85], [-1.82, 3.0, 41.52], [-6.16, 2.43, 41.5], [-3.09, 5.02, 41.86], [-4.89, 0.42, 41.85], [-7.43, 0.42, 41.85], [-0.54, 5.01, 41.85], [-3.99, 2.72, 40.29], [-8.33, 2.72, 40.29], [-1.81, 0.9, 40.19], [-6.15, 4.53, 40.19], [-6.16, 1.33, 39.3], [-1.82, 4.09, 39.3], [-3.98, 5.9, 39.25], [-8.33, 5.9, 39.25], [-1.82, 6.14, 37.91], [-6.15, 5.65, 37.91], [-3.13, 1.78, 37.91], [-4.85, 3.65, 37.91], [-7.46, 3.65, 37.91], [-0.51, 1.79, 37.91], [-3.99, 5.9, 36.61], [-8.33, 5.9, 36.61], [-1.82, 4.05, 36.57], [-6.16, 1.38, 36.57], [-6.16, 4.57, 35.56], [-1.82, 0.86, 35.56], [-3.99, 2.71, 35.53], [-8.33, 2.71, 35.52], [-1.79, 2.96, 34.22], [-6.14, 2.46, 34.28], [-3.18, 4.93, 34.19], [-4.9, 0.42, 34.25], [-7.52, 0.49, 34.22], [-0.56, 5.0, 34.24], [-3.9, 2.52, 32.9], [-8.25, 2.87, 32.87], [-1.65, 0.93, 32.77], [-5.94, 4.47, 32.82], [-6.22, 1.31, 31.99], [-1.89, 4.13, 31.93], [-3.91, 6.18, 31.79], [-8.25, 5.73, 31.86], [-1.72, 6.21, 30.53], [-6.03, 5.56, 30.63], [-2.88, 1.78, 29.4], [-4.6, 3.52, 30.54], [-7.21, 3.51, 30.29], [-0.45, 1.84, 30.37], [-3.87, 5.68, 29.26], [-8.1, 5.91, 29.33], [-1.55, 4.12, 29.36], [-5.78, 1.24, 29.44]], "largest_force_eV_per_A": 0.058}, "run_times": ["structure search with the learned potential PET-MAD and D3 (152 atoms): 405 s on 16 vCPUs (AMD EPYC).", "r²SCAN+rVV10 potentials and edges of a bulk crystal in our DFT code (16 atoms): 5 s on 16 vCPUs (AMD EPYC).", "HSE06 band edges of a bulk crystal in our DFT code (16 atoms): 9 s on 16 vCPUs (Intel Xeon).", "r²SCAN+rVV10 relaxation of a slab in our DFT code, 3 runs (56 to 152 atoms): 59 to 997 s each on 16 vCPUs (AMD EPYC, Intel Xeon).", "r²SCAN+rVV10 single point of a slab in our DFT code, 3 runs (56 to 152 atoms): 28 to 393 s each on 16 vCPUs (AMD EPYC, Intel Xeon)."]}